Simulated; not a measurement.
{"series": "Adsorption of Si2H6 on the bare nonpolar faces of hexagonal semiconductors", "what_changes": "the compound", "about": "These values are gathered from the members' own records, and the series may have further members that aren't given here. A pair of members is compared in the methods that have both. The methods disagree on it if two put it in opposite orders, each by more than any stated margin, and it's otherwise too close to tell if one is within that margin. Signs are counted likewise. A percentage is null where the mean size is within the margin. Agreement between methods doesn't show that they're right.", "quantities": [{"quantity": "adsorption energy, in eV", "methods_and_checks": ["Plane-wave PAW DFT, with one adsorbate in a periodic slab's cell. A learned potential proposed the poses, r²SCAN+rVV10 relaxed the best, and the other functionals took its lowest structure, which they relaxed again on metals and left as it was elsewhere, so another form may be lower in them. Each value is for the lowest structure found in which the adsorbate stays whole, counted from the clean slab and the free adsorbate, and is negative for binding. A member that reacted in every start, or in effect in its lowest structure, is missing. Reactions weren't searched for and no barrier was calculated, so a member with no remark on a lower product may be only metastable too. Members can also differ in their cell, as each one's coverage shows, and unlike surfaces in their slab's thickness and in how fully they're ended."], "members": [{"member": "bare AlN(10-10)", "note": "1.1 per nm²; H partly bonded to the surface's Al at 1.94 Å; the search also met a lower product of a reaction, at -4.42 eV in r²SCAN+rVV10; its class is unchecked against measurements", "r²SCAN+rVV10": -0.85, "rev-vdW-DF2": -0.78, "RPBE-D3": -0.79, "HSE06-D3": -1.07, "ωB97M-V": -0.88}, {"member": "bare GaN(10-10)", "note": "1.0 per nm²; H partly bonded to the surface's Ga at 2.02 Å; the search also met a lower product of a reaction, at -4.46 eV in r²SCAN+rVV10; its class is unchecked against measurements", "r²SCAN+rVV10": -0.74, "rev-vdW-DF2": -0.63, "RPBE-D3": -0.64, "HSE06-D3": -0.92, "ωB97M-V": -0.79}, {"member": "bare wurtzite ZnO(10-10)", "note": "0.7 per nm²; H partly bonded to the surface's Zn at 1.98 Å; the search also met a lower product of a reaction, at -2.51 eV in r²SCAN+rVV10; its class is unchecked against measurements", "r²SCAN+rVV10": -0.84, "rev-vdW-DF2": -0.67, "RPBE-D3": -0.84, "HSE06-D3": -0.91, "ωB97M-V": -0.82}], "agreement": {"margin": 0.05, "all methods": {"on_each_member's_sign": {"agree": 3, "disagree": 0}, "on_each_pair's_order": {"agree": 1, "disagree": 0, "too_close_to_tell": 2}}, "rev-vdW-DF2 against r²SCAN+rVV10": {"on_each_member's_sign": {"agree": 3, "disagree": 0}, "on_each_pair's_order": {"agree": 1, "disagree": 0, "too_close_to_tell": 2}, "mean_difference": 0.117, "mean_absolute_difference_as_percent_of_the_mean_size": 14.4, "mean_absolute_difference_in_changes_between_members_as_percent_of_their_mean_size": 90.9}, "RPBE-D3 against r²SCAN+rVV10": {"on_each_member's_sign": {"agree": 3, "disagree": 0}, "on_each_pair's_order": {"agree": 2, "disagree": 0, "too_close_to_tell": 1}, "mean_difference": 0.0533, "mean_absolute_difference_as_percent_of_the_mean_size": 6.6, "mean_absolute_difference_in_changes_between_members_as_percent_of_their_mean_size": 90.9}, "HSE06-D3 against r²SCAN+rVV10": {"on_each_member's_sign": {"agree": 3, "disagree": 0}, "on_each_pair's_order": {"agree": 1, "disagree": 0, "too_close_to_tell": 2}, "mean_difference": -0.157, "mean_absolute_difference_as_percent_of_the_mean_size": 19.3, "mean_absolute_difference_in_changes_between_members_as_percent_of_their_mean_size": 136.4}, "ωB97M-V against r²SCAN+rVV10": {"on_each_member's_sign": {"agree": 3, "disagree": 0}, "on_each_pair's_order": {"agree": 1, "disagree": 0, "too_close_to_tell": 2}, "mean_difference": -0.02, "mean_absolute_difference_as_percent_of_the_mean_size": 4.1, "mean_absolute_difference_in_changes_between_members_as_percent_of_their_mean_size": 63.6}}}]}